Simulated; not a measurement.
{"formula": "Y4Se7S", "space_group": "P1", "property": "Seebeck coefficient against doping and temperature", "of": {"carriers": "electrons"}, "method": {"name": "Boltzmann equation at a constant relaxation time, on r²SCAN's bands with spin–orbit coupling", "program": "The DFT code and BoltzTraP2 26.3.1", "known_error": "In our tests on 18 doped crystals with gaps under 1 eV in r²SCAN, it missed 76 measured coefficients by 24 μV/K in the median, and nine in ten by under 100."}, "notes": ["BoltzTraP2 interpolated the bands from 558 k-points that symmetry leaves distinct, and misses further points near the edges by about 16 meV.", "Each mass is that of one parabolic band with as many electrons and the same conductivity or Seebeck coefficient. Those are of the electrons alone, and count the undoped crystal's own among them.", "The values without an axis are for grains of all orientations side by side. In so low a symmetry the axes are the conductivity's principal ones, which are found anew at each doping and temperature.", "While one sign of carrier conducts, the coefficient depends on how the relaxation time changes with energy, and not on its length. The second set of values has scattering in proportion to the density of states, which in doped crystals missed measurements by more, nearly always falling short, and sometimes had the wrong sign.", "Doping only moves the Fermi level in the static crystal's bands, which is crude at 10²¹ per cm³. Phonon drag and polarons are left out, and whether the crystal can be so doped or so heated isn't calculated."], "caution": "Some of these results are doubtful; see the notes after them.", "values": {"seebeck_coefficient_microvolt_per_K": null}, "structure": {"cell": {"a": 4.058, "b": 8.234, "c": 8.212, "alpha": 90.2, "beta": 90.03, "gamma": 89.95}, "sites": [["Y", "1a", 0, 0, 0], ["Y", "1a", 0.048, 0.4998, 0.0102], ["Y", "1a", 0.4837, 0.7602, 0.56], ["Y", "1a", 0.5585, 0.2475, 0.5589], ["Se", "1a", 0.0297, 0.5008, 0.6534], ["Se", "1a", 0.0865, 0.2452, 0.2865], ["Se", "1a", 0.4632, 0.0058, 0.2798], ["Se", "1a", 0.5132, 0.753, 0.9127], ["Se", "1a", 0.5291, 0.2503, 0.9126], ["Se", "1a", 0.578, 0.5081, 0.282], ["Se", "1a", 0.9532, 0.7476, 0.2858], ["S", "1a", 0.0103, 0.0001, 0.6514]], "relaxed_in": "r²SCAN", "starting_structure": "a guess, made by putting other elements into another crystal's structure, and relaxing or resizing it with learned potentials"}, "ground_state": {"method": "r²SCAN", "program": "dft", "energy_above_hull_meV_per_atom": 34, "magnetic_order": "none"}, "notes_on_the_results": {"notes": ["The interpolation misses further points near the edges by about 16 meV, which is more than our check allows. So the figures are only a guide, and aren't counted as this crystal's values.", "The undoped crystal's own electrons and holes change the coefficient by 10 μV/K or more up to 10¹⁹ per cm³ at 300 K, up to 10¹⁹ at 600 K and up to 10²⁰ at 900 K, and the second set's often at heavier doping and lower temperature too. Those values, of which some even have their sign reversed, hang on the gap, and on giving electrons and holes the same relaxation time. r²SCAN usually makes a gap too narrow.", "The bands have a gap of 0.15 eV, against a gap of 0.16 eV without spin–orbit coupling.", "Within 0.3 eV of their bottom, the conduction bands have minima at Γ (one valley).", "The undoped values hang on the gap, and the coefficient above all on the assumption that electrons and holes have the same relaxation time. At 300, 600 and 900 K the two sets disagree even in its sign, so the bands alone don't settle it.", "A null Seebeck coefficient at one doping is where the Fermi level would lie over 0.5 eV beyond the gap, which wasn't calculated.", "The highest power factor is sought among the dopings of 10¹⁷ to 10²¹ per cm³ that give the coefficient the carriers' own sign, and leave the Fermi level within 0.5 eV of the gap. At 600 and 900 K it is still rising at one of those limits. At 600 and 900 K its coefficient is under 100 μV/K in size, so the carriers' own conduction of heat would leave a poor thermoelectric.", "The remaining notes are on the crystal's structure and ground state.", "In r²SCAN, a gap as narrow as this crystal's is often half the real one, or less."]}, "run_times": {"this_property": ["r²SCAN+SOC single point with band energies, 5 runs (12 atoms, 64 k-points): from 90 s (bands at 74 k-points) to 2.5 min (bands at 132 k-points) on 16 vCPUs (Intel Xeon), summing to 11 min.", "BoltzTraP2, band interpolation and Boltzmann transport (12 atoms, 10 bands, 558 irreducible k-points): 5 s on 4 vCPUs (Intel Xeon).", "BoltzTraP2, band interpolation and search for valleys (12 atoms, 10 bands, 558 irreducible k-points): 4 s on 4 vCPUs (Intel Xeon).", "Together these used 2.8 vCPU-hours."]}}